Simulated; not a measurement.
{"formula": "RbAc(SO4)2", "space_group": "P-1", "property": "Bader charges", "method": {"name": "r²SCAN, with Bader's analysis of the density", "program": "our DFT code", "known_error": "In our tests on over 100 crystals, our DFT code's and VASP's mean charges of an element differed by 0.01 e in the median, and by about 0.3 e at most, in perchlorates, where our DFT code's match a calculation with all the electrons."}, "notes": ["A Bader charge is not an oxidation state: in a salt it's usually smaller, and in an alloy it also counts how the atoms share the space.", "Our own script averages the atoms' charges, and gives any maximum of the density on a bond between two like atoms of a non-metal or metalloid to those atoms.", "The values leave out spin–orbit coupling.", "The remaining notes are on the crystal's structure and ground state.", "The gap in r²SCAN is typically 20 to 30% too narrow, by our tests."], "caution": "The crystal's structure or ground state is in some doubt; see the notes after the results.", "structure": {"cell": {"a": 5.526, "b": 7.245, "c": 8.807, "alpha": 85.88, "beta": 88.34, "gamma": 89.47}, "sites": [["Rb", "2i", 0.248, 0.1546, 0.3175], ["Ac", "2i", 0.1961, 0.3256, 0.802], ["S", "2i", 0.2616, 0.6751, 0.4282], ["S", "2i", 0.2694, 0.8069, 0.9521], ["O", "2i", 0.0447, 0.7985, 0.4183], ["O", "2i", 0.1013, 0.6557, 0.9163], ["O", "2i", 0.1744, 0.8802, 0.0942], ["O", "2i", 0.2435, 0.5469, 0.3047], ["O", "2i", 0.2647, 0.5776, 0.5804], ["O", "2i", 0.2803, 0.952, 0.8267], ["O", "2i", 0.4843, 0.7863, 0.4009], ["O", "2i", 0.4859, 0.2751, 0.0254]], "relaxed_in": "r²SCAN", "starting_structure": "a guess, made by putting other elements into another crystal's structure, and relaxing or resizing it with learned potentials"}, "values": {"mean_charges_e": {"Rb": 0.9, "Ac": 2.48, "S": 4.08, "O": -1.44}, "mean_basin_volumes_Å3": {"Rb": 23.8, "Ac": 21.6, "S": 3.4, "O": 15.4}}, "ground_state": {"method": "r²SCAN", "program": "our DFT code", "energy_above_hull_meV_per_atom": 0, "magnetic_order": "none"}, "notes_on_the_results": {"notes": ["The remaining notes are on the crystal's structure and ground state.", "Learned potentials relaxed some other structures of this formula and put them higher, and DFT didn't calculate them, so one may still be lower."]}, "run_times": {"this_property": ["Our DFT code, r²SCAN single point with Bader charges (24 atoms, 120 k-points): 23 s on 16 vCPUs (AMD EPYC)."]}}